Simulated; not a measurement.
{"material": "Fm-3m BaSe(100) on Fm-3m Rb₂S(111)", "family": "junctions of semiconductors and insulators", "design": {"substrate": "Rb2S", "film": "BaSe", "fit": 1}, "method": "One abrupt interface between two stoichiometric slabs in vacuum, at 0 K, with the film strained to the substrate. Indices are on the axes of each space group's standard setting. Each crystal was relaxed beforehand in r²SCAN+rVV10 in VASP. The learned potential PET-MAD ranked its faces and endings, and with D3 chose the arrangement, and but for magnetic metals and some other magnets set the film's thinning and inner displacements and each slab's far face, which DFT holds as they are. r²SCAN+rVV10 in our DFT code (PAW, 480 eV, dipole correction) relaxed up to 6 Å on each side of the interface, and the same atoms of each slab alone, for up to three pairs of endings. The values are those of the pair with the highest work of separation less the cost of its two cuts, which is the potential's less what the bare slabs gain in DFT. Band edges are those of the unstrained bulk crystals in HSE06, plus any spin–orbit shift from r²SCAN in VASP, lined up by the atoms' potentials in each slab's middle, and followed to the interface along any field there.", "check_against_measurements": {"summary": "The valence offsets were compared with published measurements on 103 pairs, whatever face was measured, and the conduction offsets on 40, many of them derived from measured gaps. They were 0.91 and 0.93 eV off (root mean square). Half of the valence offsets were within 0.38 eV, but 19 missed by over 1 eV, and the worst by 3.9 eV. Sorted afterwards, those with a face that is said to be made neutral by a partly filled plane, or with a warning of a field, did no better than predicting no change, and those with a gap of over 6 eV were about 1.2 eV off. The work and the dipole are unchecked. About a fifth of the library was added after this comparison: most of its magnets, ordered alloys and semimetals, every crystal of over 24 atoms, and those with Pr, Nd or a noble gas.", "properties": {"valence offset": {"bar": "missed, with a mean error in a change of 0.92 eV, against a bar of 0.35 and 1.76 for predicting no change", "least_change_taken_as_resolved": "0.95 eV"}, "conduction offset": {"bar": "missed, with a mean error in a change of 0.70 eV, against a bar of 0.35 and 1.42 for predicting no change", "least_change_taken_as_resolved": "0.95 eV"}}}, "known_limit": "Our DFT code often warns that a k-mesh, which is shifted off Γ, lacks the crystal's symmetry. For 107 bulk crystals with that warning, the HSE06 gaps were within 0.1 eV of VASP's. Its effect on the slabs is untested.", "warnings": ["Nothing tests how far the two crystals would react in time, or whether this interface could be grown. Other faces, endings or oxygen contents can give very different values."], "substrate": {"formula": "Rb2S", "space_group": "Fm-3m", "lattice_lengths_A": [7.717, 7.717, 7.717], "face": "(111)", "cells_in_the_ending": 1, "outer_planes_before_relaxing": "Rb, S at 1.1 Å, Rb at 2.2 Å", "on_the_relaxed_bare_face": "each element's outermost atom lies at a depth of 0.0 Å for Rb and 1.1 Å for S", "hse06_gap_eV": 2.96, "r2scan_rvv10_gap_without_spin_orbit_coupling_eV": 2.27, "spin_orbit_coupling_included": true, "bare_ionisation_energy_eV": 3.42, "bare_electron_affinity_eV": 0.46}, "film": {"formula": "BaSe", "space_group": "Fm-3m", "lattice_lengths_A": [6.609, 6.609, 6.609], "face": "(100)", "cells_in_the_ending": 1, "outer_planes_before_relaxing": "BaSe, BaSe at 3.3 Å", "on_the_relaxed_bare_face": "each element's outermost atom lies at a depth of 0.0 Å for Se and 0.0 Å for Ba", "note": "The lattice lengths are the unstrained crystal's, and the bare levels the strained film's.", "hse06_gap_eV": 2.67, "r2scan_rvv10_gap_without_spin_orbit_coupling_eV": 2.31, "spin_orbit_coupling_included": true, "bare_ionisation_energy_eV": 4.72, "bare_electron_affinity_eV": 2.05}, "fit": "6 cells of BaSe(100) on 5 of Rb₂S(111), with [01-1] along [1-21], in 128.9 Å² and 147 atoms; the film is strained by +1.1% and −2.7% in the plane and +0.5% along its normal", "values": {"valence_offset_eV": 0.24, "conduction_offset_eV": -0.05, "work_of_separation_J_per_m2": 0.34, "shortest_distance_across_A": 3.27, "interface_dipole_eV": 1.54, "alignment": "between types I and II, as the two conduction edges are nearly level"}, "standard_errors": {}, "definitions": {"valence_offset_eV": "The film's valence edge less the substrate's.", "conduction_offset_eV": "The film's conduction edge less the substrate's.", "work_of_separation_J_per_m2": "The energy to part the interface into two relaxed slabs, with the film still strained.", "shortest_distance_across_A": "The shortest distance between an atom of the substrate and one of the film.", "interface_dipole_eV": "How far joining raises the film's levels against the substrate's, from where a common vacuum level puts them."}, "search": ["the learned potential PET-MAD, with D3's dispersion, relaxed 32 placings, and has a work of separation of 0.37 J/m² for this one", "Rb₂S ends, before relaxing and in one cell of its face, in Rb, S at 1.1 Å, Rb at 2.2 Å", "BaSe ends, before relaxing and in one cell of its face, in BaSe, BaSe at 3.3 Å"], "other_endings": [], "bonding": "shortest distance across 3.27 Å (Se–Rb, the film's atom first); contacts within 1.17 times their covalent radii and 0.7 Å of both atoms' shortest: Se–Rb 4.7 per nm² at 3.27–3.65 Å, Ba–S 2.3 per nm² at 3.43–3.61 Å, Ba–Rb 3.1 per nm² at 3.62–3.96 Å", "structure": {"cell_A": [[0.0, 9.451, 0.0], [-13.642, -4.726, 0.0], [0.0, 0.0, 53.76]], "symbols": "Rb S Rb Rb S Rb Rb S Rb Rb S Rb Rb S Rb Rb S Rb Rb S Rb Rb S Rb Rb S Rb Rb S Rb Rb S Rb Rb S Rb Rb S Rb Rb S Rb Rb S Rb Rb S Rb Rb S Rb Rb S Rb Rb S Rb Rb S Rb Rb S Rb Rb S Rb Rb S Rb Rb S Rb Rb S Rb Ba Se Ba Se Ba Se Ba Se Ba Se Ba Se Ba Se Ba Se Ba Se Ba Se Ba Se Ba Se Ba Se Ba Se Ba Se Ba Se Ba Se Ba Se Ba Se Ba Se Ba Se Ba Se Ba Se Ba Se Ba Se Ba Se Ba Se Ba Se Ba Se Ba Se Ba Se Ba Se Ba Se Ba Se Ba Se Ba Se", "substrate_atoms": 75, "positions_from_the_learned_potential_A": [[-8.18, 1.58, 7.21], [-10.91, 3.16, 8.38], [-10.91, 0.0, 9.53], [-10.91, 3.15, 11.76], [-10.91, -0.0, 12.87], [-8.18, 1.58, 13.98], [-10.91, -0.0, 16.21], [-8.18, 1.58, 17.33], [-10.91, 3.15, 18.44], [-8.18, 1.58, 20.67], [-10.91, 3.15, 21.78], [-10.93, 0.01, 22.78], [-10.88, 3.13, 25.17], [-10.95, -0.01, 26.0], [-8.19, 1.57, 27.13], [-2.73, 1.58, 7.21], [-5.45, 3.16, 8.38], [-5.46, 0.0, 9.53], [-5.46, 3.15, 11.76], [-5.46, -0.0, 12.87], [-2.73, 1.58, 13.98], [-5.46, -0.0, 16.21], [-2.73, 1.58, 17.33], [-5.46, 3.15, 18.44], [-2.73, 1.58, 20.67], [-5.46, 3.15, 21.78], [-5.44, 0.0, 22.79], [-5.49, 3.13, 25.17], [-5.42, -0.01, 26.02], [-2.7, 1.58, 27.05], [-5.46, 6.31, 7.21], [-8.18, -1.56, 8.38], [-8.18, 4.73, 9.53], [-8.18, -1.58, 11.76], [-8.18, 4.73, 12.87], [-5.46, 6.3, 13.98], [-8.18, 4.73, 16.21], [-5.46, 6.3, 17.33], [-8.18, -1.58, 18.44], [-5.46, 6.3, 20.67], [-8.18, -1.58, 21.78], [-8.18, 4.71, 22.91], [-8.18, -1.53, 25.03], [-8.19, 4.71, 26.36], [-5.5, 6.41, 26.94], [-10.91, -3.14, 7.21], [-13.64, -1.56, 8.38], [-13.64, -4.72, 9.53], [-13.64, -1.58, 11.76], [0.0, 0.0, 12.87], [-10.91, -3.15, 13.98], [0.0, 0.0, 16.21], [-10.91, -3.15, 17.33], [-13.64, -1.58, 18.44], [-10.91, -3.15, 20.67], [0.0, 3.15, 21.78], [-13.62, 4.72, 22.9], [-0.03, 3.14, 25.11], [-13.56, 4.7, 26.33], [-10.87, -3.03, 26.93], [-13.64, 1.58, 7.21], [-2.73, 7.89, 8.38], [-2.73, 4.73, 9.53], [-2.73, 7.88, 11.76], [-2.73, 4.73, 12.87], [-0.0, 6.3, 13.98], [-2.73, 4.73, 16.21], [0.0, 6.3, 17.33], [-2.73, 7.88, 18.44], [0.0, 6.3, 20.67], [-2.73, 7.88, 21.78], [-2.75, 4.71, 22.9], [-2.69, 7.87, 25.12], [-2.8, 4.7, 26.32], [-0.02, 6.3, 27.05], [-5.92, 6.84, 46.53], [-3.65, 4.47, 46.55], [-3.65, 4.47, 43.29], [-5.93, 6.84, 43.28], [-5.93, 6.83, 39.96], [-3.66, 4.47, 39.96], [-3.66, 4.47, 36.64], [-5.93, 6.83, 36.64], [-5.92, 6.79, 33.36], [-3.64, 4.47, 33.28], [-3.57, 4.49, 29.84], [-5.93, 6.84, 30.16], [-5.92, 2.11, 46.53], [-3.65, -0.25, 46.55], [-3.65, -0.25, 43.29], [-5.93, 2.11, 43.28], [-5.93, 2.11, 39.96], [-3.66, -0.26, 39.96], [-3.66, -0.26, 36.64], [-5.93, 2.11, 36.64], [-5.93, 2.16, 33.28], [-3.68, -0.24, 33.34], [-3.73, -0.28, 30.15], [-5.94, 2.12, 29.94], [-10.47, -2.62, 46.53], [-8.2, 4.47, 46.55], [-8.2, 4.47, 43.29], [-10.47, -2.61, 43.28], [-10.48, -2.62, 39.96], [-8.2, 4.47, 39.96], [-8.2, 4.47, 36.64], [-10.48, -2.62, 36.64], [-10.48, -2.67, 33.36], [-8.2, 4.47, 33.28], [-8.2, 4.51, 29.79], [-10.48, -2.61, 30.15], [-10.47, 2.11, 46.53], [-8.2, -0.25, 46.55], [-8.2, -0.25, 43.29], [-10.47, 2.11, 43.28], [-10.48, 2.11, 39.96], [-8.2, -0.26, 39.96], [-8.2, -0.26, 36.64], [-10.48, 2.11, 36.64], [-10.48, 2.16, 33.28], [-8.2, -0.24, 33.36], [-8.2, -0.29, 30.23], [-10.47, 2.11, 29.93], [-1.38, 2.11, 46.53], [-12.75, 4.47, 46.55], [-12.75, 4.47, 43.29], [-1.38, 2.11, 43.28], [-1.38, 2.11, 39.96], [-12.75, 4.47, 39.96], [-12.75, 4.47, 36.64], [-1.38, 2.11, 36.64], [-1.38, 2.11, 33.33], [-12.77, 4.47, 33.28], [-12.83, 4.49, 29.84], [-1.39, 2.13, 30.09], [-1.38, 6.84, 46.53], [-12.75, -0.25, 46.55], [-12.75, -0.25, 43.29], [-1.38, 6.84, 43.28], [-1.38, 6.83, 39.96], [-12.75, -0.26, 39.96], [-12.75, -0.26, 36.64], [-1.38, 6.83, 36.64], [-1.38, 6.84, 33.33], [-12.73, -0.25, 33.34], [-12.69, -0.28, 30.16], [-1.38, 6.86, 30.08]], "relaxed_positions_A": [[-8.18, 1.58, 7.21], [-10.91, 3.16, 8.38], [-10.91, 0.0, 9.53], [-10.91, 3.15, 11.76], [-10.91, 0.0, 12.87], [-8.18, 1.58, 13.98], [-10.91, 0.0, 16.21], [-8.18, 1.58, 17.33], [-10.91, 3.15, 18.44], [-8.18, 1.58, 20.67], [-10.91, 3.15, 21.78], [-10.93, 0.01, 22.78], [-10.88, 3.13, 25.17], [-10.95, -0.01, 26.0], [-8.19, 1.57, 27.13], [-2.73, 1.58, 7.21], [-5.45, 3.16, 8.38], [-5.46, 0.0, 9.53], [-5.46, 3.15, 11.76], [-5.46, 0.0, 12.87], [-2.73, 1.58, 13.98], [-5.46, 0.0, 16.21], [-2.73, 1.58, 17.33], [-5.46, 3.15, 18.44], [-2.73, 1.58, 20.67], [-5.46, 3.15, 21.78], [-5.44, 0.0, 22.79], [-5.49, 3.13, 25.17], [-5.42, -0.01, 26.02], [-2.7, 1.58, 27.05], [-5.46, 6.31, 7.21], [-8.18, -1.56, 8.38], [-8.18, 4.73, 9.53], [-8.18, -1.58, 11.76], [-8.18, 4.73, 12.87], [-5.46, 6.3, 13.98], [-8.18, 4.73, 16.21], [-5.46, 6.3, 17.33], [-8.18, -1.58, 18.44], [-5.46, 6.3, 20.67], [-8.18, -1.58, 21.78], [-8.18, 4.71, 22.91], [-8.18, -1.53, 25.03], [-8.19, 4.71, 26.36], [-5.5, 6.41, 26.94], [-10.91, -3.14, 7.21], [-13.64, -1.56, 8.38], [-13.64, -4.72, 9.53], [-13.64, -1.58, 11.76], [0.0, 0.0, 12.87], [-10.91, -3.15, 13.98], [0.0, 0.0, 16.21], [-10.91, -3.15, 17.33], [-13.64, -1.58, 18.44], [-10.91, -3.15, 20.67], [0.0, 3.15, 21.78], [-13.62, 4.72, 22.9], [-0.03, 3.14, 25.11], [-13.56, 4.7, 26.33], [-10.87, -3.03, 26.93], [-13.64, 1.58, 7.21], [-2.73, 7.89, 8.38], [-2.73, 4.73, 9.53], [-2.73, 7.88, 11.76], [-2.73, 4.73, 12.87], [0.0, 6.3, 13.98], [-2.73, 4.73, 16.21], [0.0, 6.3, 17.33], [-2.73, 7.88, 18.44], [0.0, 6.3, 20.67], [-2.73, 7.88, 21.78], [-2.75, 4.71, 22.9], [-2.69, 7.87, 25.12], [-2.8, 4.7, 26.32], [-0.02, 6.3, 27.05], [-5.92, 6.84, 46.53], [-3.65, 4.47, 46.55], [-3.65, 4.47, 43.29], [-5.93, 6.84, 43.28], [-5.93, 6.83, 39.96], [-3.66, 4.47, 39.96], [-3.66, 4.47, 36.64], [-5.93, 6.83, 36.64], [-5.92, 6.79, 33.36], [-3.64, 4.47, 33.28], [-3.57, 4.49, 29.84], [-5.93, 6.84, 30.16], [-5.92, 2.11, 46.53], [-3.65, -0.25, 46.55], [-3.65, -0.25, 43.29], [-5.93, 2.11, 43.28], [-5.93, 2.11, 39.96], [-3.66, -0.26, 39.96], [-3.66, -0.26, 36.64], [-5.93, 2.11, 36.64], [-5.93, 2.16, 33.28], [-3.68, -0.24, 33.34], [-3.73, -0.28, 30.15], [-5.94, 2.12, 29.94], [-10.47, -2.62, 46.53], [-8.2, 4.47, 46.55], [-8.2, 4.47, 43.29], [-10.47, -2.61, 43.28], [-10.48, -2.62, 39.96], [-8.2, 4.47, 39.96], [-8.2, 4.47, 36.64], [-10.48, -2.62, 36.64], [-10.48, -2.67, 33.36], [-8.2, 4.47, 33.28], [-8.2, 4.51, 29.79], [-10.48, -2.61, 30.15], [-10.47, 2.11, 46.53], [-8.2, -0.25, 46.55], [-8.2, -0.25, 43.29], [-10.47, 2.11, 43.28], [-10.48, 2.11, 39.96], [-8.2, -0.26, 39.96], [-8.2, -0.26, 36.64], [-10.48, 2.11, 36.64], [-10.48, 2.16, 33.28], [-8.2, -0.24, 33.36], [-8.2, -0.29, 30.23], [-10.47, 2.11, 29.93], [-1.38, 2.11, 46.53], [-12.75, 4.47, 46.55], [-12.75, 4.47, 43.29], [-1.38, 2.11, 43.28], [-1.38, 2.11, 39.96], [-12.75, 4.47, 39.96], [-12.75, 4.47, 36.64], [-1.38, 2.11, 36.64], [-1.38, 2.11, 33.33], [-12.77, 4.47, 33.28], [-12.83, 4.49, 29.84], [-1.39, 2.13, 30.09], [-1.38, 6.84, 46.53], [-12.75, -0.25, 46.55], [-12.75, -0.25, 43.29], [-1.38, 6.84, 43.28], [-1.38, 6.83, 39.96], [-12.75, -0.26, 39.96], [-12.75, -0.26, 36.64], [-1.38, 6.83, 36.64], [-1.38, 6.84, 33.33], [-12.73, -0.25, 33.34], [-12.69, -0.28, 30.16], [-1.38, 6.86, 30.08]], "largest_force_eV_per_A": 0.057}, "run_times": ["structure search with the learned potential PET-MAD and D3 (147 atoms): 107 s on 16 vCPUs (AMD EPYC).", "r²SCAN+rVV10 potentials and edges of a bulk crystal in our DFT code, 2 runs (2 to 3 atoms): 4 to 7 s each on 16 vCPUs (AMD EPYC, Intel Xeon).", "HSE06 band edges of a bulk crystal in our DFT code, 2 runs (2 to 3 atoms): 5 to 6 s each on 16 vCPUs (AMD EPYC).", "r²SCAN+rVV10 relaxation of a slab in our DFT code, 3 runs (72 to 147 atoms): 50 to 385 s each on 16 vCPUs (Intel Xeon).", "r²SCAN+rVV10 single point of a slab in our DFT code, 3 runs (72 to 147 atoms): 88 to 357 s each on 16 vCPUs (Intel Xeon)."]}